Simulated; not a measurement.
{"property": "segregation of a dopant, solute or vacancy to a planar fault", "host": "AlP", "host_structure": "zinc-blende", "fault": "intrinsic stacking fault on (1 1 1)", "guest": "Sn on a site of Al, at a charge of +1", "series": ["Guests on sites of Al at the intrinsic stacking fault on (1 1 1) in zinc-blende AlP"], "definition": "A segregation energy is that of the cell with the guest at a site, less that with it at the reference, 12.3 Å from the fault's middle. A negative one means that the fault binds the guest. The cell has a uniform background of opposite charge, and no free carriers. The record is for this charge alone, which needn't be the stable one. The fault is polar: in r²SCAN an electron's potential energy steps by +0.069 eV across it, as the height rises towards the cation face. So a positive guest lies 0.069 eV higher anywhere below the fault, until free carriers screen the step. Its energies are shifted to count from the crystal on the other side, with the repeated cell's own field taken out. Every method takes r²SCAN's step, so they agree more than they otherwise would. ", "method": "r²SCAN in VASP 6.6.1, with plane waves and PAW, in a fixed periodic cell of 192 sites, in which the faults lie 25 Å apart and the guest 13.4 Å from its images. The learned potential PET-MAD, which knows no charge, relaxed 24 starts, with the guest or its neighbours pushed off each site. r²SCAN relaxed every atom, from each ideal site, shaken and without symmetry. It took the PAW files P, Al and Sn_d, and our own optimiser moved the atoms. Any Bader charges are critic2's, on VASP's grid, and any moments are within the PAW spheres. The plane waves had a cutoff of 350 eV, with Gaussian smearing of 0.01 eV, and energies are taken to zero width. The k-mesh was 2×2×1, shifted off Γ. Each final structure was run with and without spin, unless it had closed shells and a gap of over 0.4 eV, and the lower state kept. HSE06 and PBEsol repeated the main sites as single points on r²SCAN's structures, at 350 and 350 eV. The structures were scaled by 1.000 for PBEsol, which brings the pure host to that functional's own volume. HSE06 began from r²SCAN's spin, at the one k-point (¼, ¼, ¼) and with a coarser grid for the orbitals, and its energies add r²SCAN's change from those to its own mesh and grid. There is no spin–orbit coupling, and no vibration or temperature. Neighbours are listed out to 2.89 Å, or to 1.22 times the nearest one's distance if that is more. The clean fault's and the perfect crystal's values are from smaller cells, with their own meshes and cutoffs. VASP's warning BRMIX is harmless where it comes from starting a charged cell with neutral atoms' densities.", "known_errors": "No segregation energy has been checked against a measurement. Wider or longer cells moved ten guests' energies by 0.003 eV (3%) on average, and at most by 0.019. A search with about three times the starts, and harder shakes, changed one of 32 cases drawn at random by over 0.01 eV: an interstitial H, by 0.08. None of those guests had a lone pair. Any checks and tests that are quoted were made in another program, our DFT code, on like cells. On 33 cases in semiconductors, the two programs' segregation energies differed on average by 0.005 eV (2%) in r²SCAN and 0.004 (2%) in HSE06, and at most by 0.04 of 1.5 eV.", "segregation_energy_on_the_site_nearest_the_fault's_middle_eV": {"r2SCAN": 0.035, "HSE06": 0.039, "PBEsol": 0.042}, "agreement": "The methods agree on the sign. They span 0.007, or 18% of their mean size.", "lowest_site_near_the_fault": {"height_ang": 3.56, "segregation_energy_eV": {"r2SCAN": 0.019, "HSE06": 0.019, "PBEsol": 0.023}}, "sites": [{"height_ang": 0.4, "segregation_energy_eV": {"r2SCAN": 0.035, "HSE06": 0.039, "PBEsol": 0.042}, "r2SCAN": {"without_the_guest": {"stacking": "hexagonal", "neighbours_ang": "3 P at 2.371, 1 P at 2.377"}, "neighbours_ang": "4 P at 2.503", "move_off_the_site_ang": 0.01, "bader_charge_e": 1.0, "gap_on_a_mesh_that_misses_the_band_edges_eV": 2.1}}, {"height_ang": -2.77, "segregation_energy_eV": {"r2SCAN": 0.049, "HSE06": 0.054, "PBEsol": 0.053}, "r2SCAN": {"without_the_guest": {"stacking": "hexagonal", "neighbours_ang": "3 P at 2.371, 1 P at 2.377"}, "neighbours_ang": "4 P at 2.505", "move_off_the_site_ang": 0.0, "bader_charge_e": 1.0, "gap_on_a_mesh_that_misses_the_band_edges_eV": 2.2}}, {"height_ang": 3.56, "segregation_energy_eV": {"r2SCAN": 0.019, "HSE06": 0.019, "PBEsol": 0.023}, "r2SCAN": {"without_the_guest": {"stacking": "cubic", "neighbours_ang": "4 P at 2.369"}, "neighbours_ang": "4 P at 2.500", "move_off_the_site_ang": 0.01, "bader_charge_e": 1.0, "gap_on_a_mesh_that_misses_the_band_edges_eV": 2.18}}, {"height_ang": -5.94, "segregation_energy_eV": {"r2SCAN": 0.069}, "r2SCAN": {"without_the_guest": {"stacking": "cubic", "neighbours_ang": "4 P at 2.369"}, "neighbours_ang": "4 P at 2.502", "move_off_the_site_ang": 0.0, "bader_charge_e": 1.0, "gap_on_a_mesh_that_misses_the_band_edges_eV": 2.13}}, {"height_ang": 9.88, "segregation_energy_eV": {"r2SCAN": -0.001}, "r2SCAN": {"without_the_guest": {"stacking": "cubic", "neighbours_ang": "4 P at 2.369"}, "neighbours_ang": "4 P at 2.502", "move_off_the_site_ang": 0.0, "bader_charge_e": 1.0, "gap_on_a_mesh_that_misses_the_band_edges_eV": 2.1}}, {"height_ang": -12.26, "role": "the reference", "stands_at_eV": 0.069, "r2SCAN": {"without_the_guest": {"stacking": "cubic", "neighbours_ang": "4 P at 2.369"}, "neighbours_ang": "4 P at 2.502", "move_off_the_site_ang": 0.0, "bader_charge_e": 1.0, "gap_on_a_mesh_that_misses_the_band_edges_eV": 2.07}}], "clean_fault_r2SCAN": {"energy_mJ_per_m2": 22.9, "expansion_along_the_normal_ang": 0.022, "volume_for_each_site_ang3": 20.5}, "perfect_crystal_r2SCAN": {"space_group": "F-43m (216)", "unstrained_cell_to_which_the_indices_refer": {"a_ang": 5.472, "b_ang": 5.472, "c_ang": 5.472, "alpha": 90.0, "beta": 90.0, "gamma": 90.0}, "bulk_modulus_at_fixed_shape_and_sites_GPa": 91, "unstrained_gap_on_its_own_denser_mesh_eV": 1.92}, "structures_r2SCAN": {"about": "The atoms are those nearest the guest, in Å from it, with z along the fault's normal.", "cell_ang": [[11.608, -6.702, 0.0], [0.0, 13.404, 0.0], [0.0, 0.0, 25.297]], "at_a_height_of_0.4_ang": ["Sn 0.000 0.000 0.000", "P -2.040 -1.178 -0.844", "P 0.001 2.356 -0.844", "P 2.041 -1.178 -0.844", "P 0.000 0.000 2.505", "Al -1.945 -3.403 0.009", "Al -1.974 3.385 0.010", "Al 1.974 3.386 0.009", "Al 3.920 0.017 0.009", "Al 1.945 -3.403 0.009", "Al -3.920 0.017 0.010", "Al -1.978 -1.142 3.195", "Al 0.001 2.284 3.195", "Al 1.978 -1.142 3.195", "Al -1.949 -1.126 -3.238", "Al 0.000 2.252 -3.238", "Al 1.950 -1.126 -3.239", "P 0.001 0.000 -3.968"], "at_the_reference": ["Sn 0.000 0.000 0.000", "P 0.000 0.000 2.502", "P 2.042 1.179 -0.839", "P -0.001 -2.357 -0.839", "P -2.041 1.179 -0.838", "Al 3.919 -0.018 0.014", "Al 1.975 -3.384 0.013", "Al -3.919 -0.019 0.013", "Al 1.943 3.404 0.013", "Al -1.976 -3.385 0.013", "Al -1.944 3.404 0.012", "Al -1.977 -1.141 3.196", "Al 1.977 -1.141 3.197", "Al 0.000 2.283 3.196", "Al -1.945 1.122 -3.224", "Al 1.944 1.123 -3.225", "Al -0.001 -2.246 -3.225"]}, "run_times": ["r²SCAN relaxation of the perfect crystal, in VASP (2 atoms): 87 s on 16 vCPUs (Intel Xeon).", "r²SCAN relaxation of a fault, with single points of it and of the perfect crystal, in VASP, 2 runs (16 to 28 atoms): 332 to 987 s each on 32 vCPUs (AMD EPYC, Intel Xeon).", "a search of a guest's sites and forms on the learned potential PET-MAD (192 atoms): 153 s on 16 vCPUs (AMD EPYC).", "r²SCAN runs of the wide cell without a guest, in VASP, 2 runs (192 atoms): 616 to 2,170 s each on 32 vCPUs (AMD EPYC).", "r²SCAN relaxation and single point of a guest at one site, in VASP, 6 runs (192 atoms): 1,195 to 5,719 s each on 32 vCPUs (AMD EPYC, Intel Xeon).", "HSE06 single points on r²SCAN's structures, in VASP, 4 runs (192 atoms): 1,125 to 3,655 s each on 32 vCPUs (AMD EPYC, Intel Xeon).", "PBEsol search for the perfect crystal's volume, in VASP (2 atoms): 7 s on 16 vCPUs (Intel Xeon).", "PBEsol single points on r²SCAN's structures, in VASP, 4 runs (192 atoms): 236 to 727 s each on 32 vCPUs (AMD EPYC)."]}